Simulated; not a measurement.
{"material": "amorphous Al₄₃Y₂₇Si₁₆Ta₁₄ oxide", "family": "silicate, aluminate and oxynitride glasses", "design": {"Al": 43, "Mg": 0, "Sr": 0, "La": 0, "Y": 27, "Sc": 0, "Ta": 14, "Ti": 0, "nitrogen": 0}, "nominal_atomic_percent": {"Al": 15.81, "Y": 9.93, "Si": 5.88, "Ta": 5.15, "O": 63.23}, "method": "One small cell of this glass, which a learned potential quenched from the melt. r²SCAN in the DFT code relaxed the atoms without spin, in a cell whose volume the potential had set, and HSE06 was run on the result. A gap lies between a cell's highest filled and lowest empty levels at Γ, so tail and defect states count. The formation energy is from the elements' crystals and O₂ and N₂ molecules, with no correction. The quench is many orders of magnitude faster than any real melt's, and the glass has no hydrogen or pores, so a deposited film may be denser or lighter. This composition may crystallise or unmix when it is really melted.", "check_against_measurements": "None of these values has been checked against measurements.", "atoms_in_the_cell": {"Al": 13, "O": 50, "Si": 5, "Ta": 4, "Y": 7}, "shows_crystalline_order": false, "formation_energy_ev_per_atom": -3.226, "r2scan_gap_ev": 4.268, "hse06_gap_ev": 5.41, "relaxation": {"converged": true, "steps": 7, "energy_change_ev": -0.129, "largest_force_left_ev_per_angstrom": 0.043}, "structure_from_the_learned_potential": {"cubic_cell_side_angstrom": 10.066, "positions_angstrom": {"Al": [[3.094, 9.905, 5.204], [7.274, 9.084, 5.279], [8.639, 4.477, 6.562], [4.129, 7.996, 8.127], [4.659, 4.344, 2.212], [3.064, 2.513, 4.864], [7.267, 2.153, 1.342], [4.886, 7.413, 3.366], [6.99, 4.091, 9.586], [2.828, 1.939, 9.482], [1.111, 0.637, 7.349], [7.545, 6.61, 4.655], [7.026, 6.353, 1.669]], "O": [[5.18, 6.638, 8.097], [1.977, 3.852, 4.884], [3.157, 5.044, 1.49], [8.22, 3.059, 5.53], [4.279, 3.021, 3.381], [7.394, 8.089, 1.733], [2.408, 1.107, 6.19], [2.56, 1.043, 3.696], [3.777, 6.601, 4.422], [0.89, 3.433, 1.502], [6.864, 9.031, 6.979], [4.213, 8.77, 2.443], [5.442, 6.011, 2.421], [5.532, 3.891, 0.752], [9.706, 1.036, 6.524], [9.917, 1.996, 3.931], [7.409, 5.703, 6.115], [2.819, 7.142, 8.962], [8.207, 4.196, 8.25], [1.909, 6.221, 6.245], [0.024, 9.184, 2.436], [4.412, 2.974, 6.0], [8.639, 7.984, 4.995], [7.791, 9.209, 9.319], [3.654, 8.429, 6.449], [0.382, 4.113, 7.044], [4.919, 9.272, 9.003], [4.705, 0.368, 4.529], [8.051, 5.955, 3.086], [1.191, 1.464, 8.925], [7.274, 3.038, 2.936], [8.721, 0.977, 1.329], [7.086, 5.907, 10.054], [1.995, 8.492, 4.711], [5.59, 3.905, 8.245], [7.772, 0.617, 4.762], [8.32, 3.534, 0.67], [5.936, 1.055, 2.062], [9.82, 5.29, 4.988], [0.792, 5.761, 2.546], [6.248, 7.858, 4.404], [9.544, 6.659, 7.812], [4.203, 1.634, 8.44], [1.187, 8.977, 7.743], [3.007, 1.158, 1.054], [2.583, 3.647, 9.26], [0.043, 8.219, 0.111], [6.257, 1.575, 6.999], [6.817, 1.658, 9.666], [0.923, 5.558, 9.996]], "Si": [[5.046, 2.612, 7.457], [9.007, 1.633, 5.227], [2.865, 7.316, 5.5], [1.109, 4.82, 5.792], [1.531, 4.976, 1.351]], "Ta": [[4.223, 0.568, 2.513], [6.382, 0.241, 8.492], [0.887, 7.401, 8.732], [8.7, 9.17, 1.003]], "Y": [[0.096, 3.56, 9.219], [6.157, 2.223, 4.579], [7.338, 6.958, 8.06], [9.199, 4.031, 3.037], [4.089, 5.159, 9.378], [0.889, 1.196, 2.199], [0.226, 7.47, 3.734]]}}, "structure_relaxed_by_dft": {"cubic_cell_side_angstrom": 10.066, "positions_angstrom": {"Al": [[3.072, 9.927, 5.206], [7.274, 9.086, 5.291], [8.66, 4.484, 6.543], [4.142, 7.957, 8.107], [4.669, 4.324, 2.216], [3.09, 2.539, 4.855], [7.212, 2.187, 1.346], [4.892, 7.406, 3.365], [7.01, 4.126, 9.576], [2.856, 1.928, 9.474], [1.102, 0.639, 7.369], [7.561, 6.612, 4.65], [7.038, 6.378, 1.66]], "O": [[5.205, 6.614, 8.059], [1.992, 3.865, 4.864], [3.16, 5.001, 1.494], [8.227, 3.052, 5.521], [4.3, 3.014, 3.398], [7.394, 8.124, 1.77], [2.401, 1.105, 6.218], [2.549, 1.056, 3.698], [3.771, 6.593, 4.403], [0.889, 3.434, 1.506], [6.816, 9.019, 6.975], [4.208, 8.768, 2.458], [5.454, 6.014, 2.41], [5.563, 3.862, 0.775], [9.702, 1.028, 6.524], [9.915, 1.989, 3.925], [7.402, 5.688, 6.096], [2.811, 7.093, 8.891], [8.226, 4.218, 8.236], [1.905, 6.23, 6.198], [0.038, 9.208, 2.418], [4.414, 2.979, 6.027], [8.645, 7.982, 5.013], [7.749, 9.211, 9.328], [3.651, 8.419, 6.434], [0.406, 4.102, 7.026], [4.902, 9.223, 9.031], [4.689, 0.397, 4.54], [8.059, 5.968, 3.072], [1.205, 1.453, 8.948], [7.243, 3.074, 2.945], [8.683, 0.986, 1.343], [7.092, 5.931, 10.047], [2.009, 8.502, 4.69], [5.601, 3.887, 8.278], [7.772, 0.618, 4.753], [8.308, 3.519, 0.651], [5.921, 1.052, 2.116], [9.808, 5.284, 4.982], [0.809, 5.784, 2.557], [6.248, 7.85, 4.41], [9.578, 6.647, 7.82], [4.243, 1.579, 8.437], [1.162, 8.98, 7.77], [3.034, 1.178, 1.067], [2.617, 3.625, 9.196], [0.012, 8.233, 0.122], [6.278, 1.58, 7.012], [6.732, 1.592, 9.72], [0.95, 5.566, 10.02]], "Si": [[5.06, 2.604, 7.472], [9.009, 1.626, 5.227], [2.873, 7.321, 5.477], [1.109, 4.825, 5.762], [1.538, 4.975, 1.377]], "Ta": [[4.215, 0.562, 2.528], [6.322, 0.239, 8.5], [0.875, 7.412, 8.755], [8.665, 9.201, 0.991]], "Y": [[0.119, 3.583, 9.213], [6.161, 2.231, 4.598], [7.336, 6.97, 8.026], [9.188, 4.028, 3.024], [4.084, 5.147, 9.378], [0.884, 1.195, 2.195], [0.234, 7.512, 3.716]]}}, "run_times": ["a learned potential's quench at 7 K/ps in LAMMPS, 4 melts to a run, 4 runs (397 to 402 atoms): 2,937 to 3,969 s each on 4 vCPUs (AMD EPYC, Intel Xeon).", "a learned potential's quench of 6 small cells in LAMMPS (79 atoms): 187 s on 4 vCPUs (AMD EPYC).", "r²SCAN relaxation, 6 runs (79 to 81 atoms): 34 to 98 s each on 16 vCPUs (Intel Xeon).", "r²SCAN single point, 6 runs (79 to 81 atoms): 11 to 17 s each on 16 vCPUs (Intel Xeon).", "HSE06 single point, 6 runs (79 to 81 atoms): 19 to 41 s each on 16 vCPUs (Intel Xeon)."]}